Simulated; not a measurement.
{"formula": "FrRuCl6", "space_group": "R-3m", "property": "orbital make-up of the electronic states", "method": {"name": "r²SCAN+rVV10, with Löwdin's projections of the states", "program": "our DFT code", "known_error": "In our tests on 61 crystals, our DFT code and VASP agreed within 0.05 eV on a centre and 1 point on a share nine times in ten, but another choice of orbitals often changes a share by 10 to 60% of itself, and typically moves a centre by 0.1 eV, or by 0.3 for an early metal's d and 0.7 for a metal's p."}, "notes": ["Our DFT code projects the states on free atoms' orbitals, made orthogonal by Löwdin's method, and our own script averages over energy, so counts and shares are approximate.", "A shell's centre is the mean energy of the middle 80% of its filled states, over all its element's atoms, and its marks are the means around their 10% and 90% points. Its count includes its share of the bonds, so a formally empty shell has one too.", "Energies are from the valence-band top, and states are counted down to −12 eV, or −17 for Cl 3p. A shell may have gaps between its marks, so its centre is a mean and needn't be a level. Weight in a distant band can pull a mark far out, and the centre too.", "The shares of the highest filled and the lowest empty state are means over any states that are degenerate with them. Those within 0.3 eV can differ, since a flatter band nearby can outweigh that state.", "The rest of the states lies in shells that aren't named, such as most elements' outer s, or in no orbital, as between the atoms. Most metals' empty p shells aren't projected on, so their neighbours' counts and shares take in part of that weight.", "The values leave out spin–orbit coupling.", "The remaining notes are on the crystal's structure and ground state.", "Nearly all the compounds of Fr from which the hull is built are copies of like elements' compounds, so a missing competing phase is likelier than usual.", "Without a U, the gap in r²SCAN+rVV10 of a compound with moments on an open d shell can be several times too narrow.", "The magnetic orders were compared without spin–orbit coupling, which is strong on Ru, and can change which is lowest.", "r²SCAN+rVV10 can choose the wrong magnetic order, or give one to a crystal that really has none."], "caution": "The crystal's structure or ground state is in some doubt; see the notes after the results.", "structure": {"cell": {"a": 6.75, "c": 18.136}, "sites": [["Fr", "3a", 0, 0, 0], ["Ru", "3b", 0, 0, 0.5], ["Cl", "18h", 0.1613, 0.8387, 0.4272]], "relaxed_in": "r²SCAN+rVV10", "starting_structure": "a guess, made by putting other elements into another crystal's structure, with its cell estimated from like compounds, by learned potentials and a fit to DFT's volumes"}, "values": {"filled_shells": {"Ru 4d": {"electrons_per_atom": 6.0, "centre_eV": -3.84, "lower_mark_eV": -4.9, "upper_mark_eV": -0.8}, "Cl 3p": {"electrons_per_atom": 5.3, "centre_eV": -1.8, "lower_mark_eV": -4.2, "upper_mark_eV": -0.5}}, "shares_within_0.3_eV_of_the_valence_band_top_percent": {"Cl 3p": 98, "Ru 4d": 1, "the rest": 1}, "shares_within_0.3_eV_of_the_conduction_band_bottom_percent": {"Ru 4d": 60, "Cl 3p": 38, "the rest": 2}, "shares_of_the_highest_filled_state_percent": {"Cl 3p": 98, "Ru 4d": 1, "the rest": 1}, "shares_of_the_lowest_empty_state_percent": {"Ru 4d": 65, "Cl 3p": 33, "the rest": 2}}, "ground_state": {"method": "r²SCAN+rVV10", "program": "our DFT code", "energy_above_hull_meV_per_atom": 8, "magnetic_order": "antiferromagnetic"}, "notes_on_the_results": {"notes": ["The remaining notes are on the crystal's structure and ground state.", "A non-collinear magnetic order, of which none was calculated, is likely to be lower."]}, "run_times": {"this_property": ["Our DFT code, r²SCAN+rVV10 single point with density of states (16 atoms, 75 k-points, 500-point k-mesh for the density of states, spin-polarised): 1.7 min on 16 vCPUs (Intel Xeon)."]}}